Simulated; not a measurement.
{"material": "P6₃/mmc Tm(0001) on F-43m CdTe(110)", "family": "metals on semiconductors and insulators", "design": {"substrate": "CdTe", "film": "Tm", "fit": 1}, "method": "One abrupt interface between two stoichiometric slabs in vacuum, at 0 K, with the film strained to the substrate. Indices are on the axes of each space group's standard setting. Each crystal was relaxed beforehand in r²SCAN+rVV10 in VASP. The learned potential PET-MAD ranked its faces and endings, and with D3 chose the arrangement, and but for magnetic metals and some other magnets set the film's thinning and inner displacements and each slab's far face, which DFT holds as they are. r²SCAN+rVV10 in our DFT code (PAW, 480 eV, dipole correction) relaxed up to 6 Å on each side of the interface, and the same atoms of each slab alone, for up to three pairs of endings. The values are those of the pair with the highest work of separation less the cost of its two cuts, which is the potential's less what the bare slabs gain in DFT. Band edges are those of the unstrained bulk crystals in HSE06, plus any spin–orbit shift from r²SCAN in VASP, lined up by the atoms' potentials in each slab's middle, and followed to the interface along any field there.", "check_against_measurements": {"summary": "The barriers were compared with published measurements on 249 pairs, whatever face was measured and with a pair's two barriers related by its measured gap, and were 0.45 eV off for electrons and 0.53 for holes (root mean square), with the largest misses on wide gaps. Their differences between two substrates under one metal beat predicting none, though for electrons only narrowly without the gaps of over 5 eV, but those between two metals on one substrate didn't: they were 0.44 eV off against 0.38, though 70% of those measured at 0.2 eV or more had the right sign. The works were compared with those of 62 pairs, mostly from liquid drops on ceramics or glass and then raised by 28% (the median by which the solid metals' calculated surface energies exceed their liquids' measured surface tensions), and were 0.76 J/m² too high on average, most of all on nitrides, SiC and diamond, and their differences were worse than predicting none (1.04 against 0.54 J/m²). The dipole is unchecked. Where two metals' barriers were calculated to differ by 0.65 eV or more, the measured difference was typically a third of that, so a ranking of metals is the calculation's, and may not hold in real contacts. The 25 electron barriers that were calculated at 0.6 eV or less, with 1.5 eV or more for holes, were 0.5 eV too low on average. About a fifth of the library was added after this comparison: most of its magnets, ordered alloys and semimetals, every crystal of over 24 atoms, and those with Pr, Nd or a noble gas. Eleven electron barriers with those metals, seven of them Cr's, were then 0.77 eV off, or 0.43 without Cr on BN, which was 2.2 eV too low. Three more were stopped unfinished.", "properties": {"electron barrier": {"bar": "missed, with an error in a change of substrate of 0.63 eV, against a bar of 0.40 and 1.31 for predicting no change", "least_change_taken_as_resolved": "0.65 eV"}, "hole barrier": {"bar": "missed, with an error in a change of substrate of 0.80 eV, against a bar of 0.40 and 1.71 for predicting no change", "least_change_taken_as_resolved": "0.8 eV"}}, "failed": {"a barrier's change between two metals on one substrate": "an error of 0.44 eV, against a bar of 0.40 and 0.38 for predicting no change", "work of separation": "an error in a change of 1.04 J/m², against a bar of 0.45 and 0.54 for predicting no change"}}, "known_limit": "Against measurements of liquid metals on crystals with a gap, this method's works of separation did worse than predicting no change. They are those of ideal, clean faces, and can be many times the measured ones, above all on diamond, SiC and nitrides. Where our DFT code holds a lanthanide's 4f shell in the core, it uses pslibrary's PAW files with an added f projector. That projector was set by agreement with VASP, so a repeat in VASP isn't wholly independent. Our DFT code often warns that a k-mesh, which is shifted off Γ, lacks the crystal's symmetry. For 107 bulk crystals with that warning, the HSE06 gaps were within 0.1 eV of VASP's. Its effect on the slabs is untested.", "warnings": ["The 4f electrons of Tm are held in the core, as for a trivalent atom, by pslibrary's PAW files with an added f projector that was set by agreement with VASP.", "Nothing tests how far the two crystals would react in time, or whether this interface could be grown. Other faces, endings or oxygen contents can give very different values."], "caution": "Some of these results are doubtful; see the notes after them.", "substrate": {"formula": "CdTe", "space_group": "F-43m", "lattice_lengths_A": [6.527, 6.527, 6.527], "face": "(110)", "cells_in_the_ending": 1, "outer_planes_before_relaxing": "CdTe, CdTe at 2.3 Å", "on_the_relaxed_bare_face": "each element's outermost atom lies at a depth of 0.0 Å for Te and 0.8 Å for Cd", "hse06_gap_eV": 1.29, "r2scan_rvv10_gap_without_spin_orbit_coupling_eV": 1.17, "spin_orbit_coupling_included": true, "bare_ionisation_energy_eV": 5.45, "bare_electron_affinity_eV": 4.16}, "film": {"formula": "Tm", "space_group": "P6_3/mmc", "lattice_lengths_A": [3.548, 3.548, 5.491], "face": "(0001)", "cells_in_the_ending": 1, "outer_planes_before_relaxing": "Tm, Tm at 2.7 Å", "note": "The lattice lengths are the unstrained crystal's, and the bare levels the strained film's.", "bare_work_function_eV": 3.41}, "fit": "11 cells of Tm(0001) on 4 of CdTe(110), with [5-4-10] along [1-10], in 120.5 Å² and 135 atoms; the film is strained by +3.5% and −2.9% in the plane and −0.1% along its normal", "values": {"electron_barrier_eV": 0.03, "hole_barrier_eV": 1.26, "work_of_separation_J_per_m2": 1.86, "shortest_distance_across_A": 2.91, "interface_dipole_eV": -0.78}, "standard_errors": {"electron_barrier_eV": 0.2, "hole_barrier_eV": 0.2, "interface_dipole_eV": 0.2}, "definitions": {"electron_barrier_eV": "The substrate's conduction edge less the Fermi level.", "hole_barrier_eV": "The Fermi level less the substrate's valence edge.", "work_of_separation_J_per_m2": "The energy to part the interface into two relaxed slabs, with the film still strained.", "shortest_distance_across_A": "The shortest distance between an atom of the substrate and one of the film.", "interface_dipole_eV": "How far joining raises the film's levels against the substrate's, from where a common vacuum level puts them.", "standard_errors": "Rough allowances for tied endings, a field in a slab, charge in r²SCAN's bands or a semimetal's gap on the k-mesh. They aren't statistical, and leave out the method's own error."}, "search": ["the learned potential PET-MAD, with D3's dispersion, relaxed 32 placings, and has a work of separation of 1.73 J/m² for this one", "CdTe ends, before relaxing and in one cell of its face, in CdTe, CdTe at 2.3 Å", "Tm ends, before relaxing and in one cell of its face, in Tm, Tm at 2.7 Å", "the potential has no spin, and was given Y in place of Tm"], "other_endings": [], "bonding": "shortest distance across 2.91 Å (Tm–Te, the film's atom first); contacts within 1.17 times their covalent radii and 0.7 Å of both atoms' shortest: Tm–Te 10.0 per nm² at 2.91–3.44 Å, Tm–Cd 10.0 per nm² at 2.98–3.34 Å", "structure": {"cell_A": [[9.23, 0.0, 0.0], [0.0, 13.054, 0.0], [0.0, 0.0, 50.4]], "symbols": "Cd Te Cd Te Cd Te Cd Te Cd Te Cd Te Cd Te Cd Te Cd Te Cd Te Cd Te Cd Te Cd Te Cd Te Cd Te Cd Te Cd Te Cd Te Cd Te Cd Te Cd Te Cd Te Cd Te Cd Te Cd Te Cd Te Cd Te Cd Te Cd Te Cd Te Cd Te Cd Te Cd Te Cd Te Cd Te Cd Te Cd Te Cd Te Cd Te Cd Te Tm Tm Tm Tm Tm Tm Tm Tm Tm Tm Tm Tm Tm Tm Tm Tm Tm Tm Tm Tm Tm Tm Tm Tm Tm Tm Tm Tm Tm Tm Tm Tm Tm Tm Tm Tm Tm Tm Tm Tm Tm Tm Tm Tm Tm Tm Tm Tm Tm Tm Tm Tm Tm Tm Tm", "substrate_atoms": 80, "positions_from_the_learned_potential_A": [[2.3, 3.73, 8.48], [9.23, 5.04, 7.68], [9.23, 12.99, 10.1], [2.3, 1.58, 10.23], [2.31, 3.26, 12.49], [0.0, 4.9, 12.49], [0.0, 6.53, 14.8], [2.31, 1.63, 14.8], [2.31, 3.26, 17.1], [0.0, 4.9, 17.1], [0.0, 0.0, 19.41], [2.31, 1.63, 19.41], [2.31, 3.26, 21.72], [0.0, 4.9, 21.72], [0.0, 0.0, 24.03], [2.31, 1.63, 24.03], [2.45, 3.28, 26.29], [0.06, 4.79, 26.21], [0.26, 12.49, 28.9], [2.4, 1.99, 28.92], [2.3, 10.26, 8.48], [9.23, 11.57, 7.68], [9.23, 6.46, 10.1], [2.3, 8.11, 10.23], [2.31, 9.79, 12.49], [0.0, 11.42, 12.49], [0.0, 13.05, 14.8], [2.31, 8.16, 14.8], [2.31, 9.79, 17.1], [0.0, 11.42, 17.1], [0.0, 6.53, 19.41], [2.31, 8.16, 19.41], [2.31, 9.79, 21.72], [0.0, 11.42, 21.72], [0.0, 6.53, 24.03], [2.31, 8.16, 24.03], [2.22, 9.57, 26.43], [0.04, 11.4, 26.31], [0.08, 5.24, 28.96], [2.1, 7.82, 28.8], [6.92, 3.73, 8.48], [4.61, 5.04, 7.68], [4.61, 12.99, 10.1], [6.92, 1.58, 10.23], [6.92, 3.26, 12.49], [4.62, 4.9, 12.49], [4.62, 6.53, 14.8], [6.92, 1.63, 14.8], [6.92, 3.26, 17.1], [4.62, 4.9, 17.1], [4.62, 0.0, 19.41], [6.92, 1.63, 19.41], [6.92, 3.26, 21.72], [4.62, 4.9, 21.72], [4.62, 0.0, 24.03], [6.92, 1.63, 24.03], [6.89, 3.32, 26.23], [4.67, 5.04, 26.44], [3.82, 12.0, 28.91], [6.96, 2.28, 28.96], [6.92, 10.26, 8.48], [4.61, 11.57, 7.68], [4.61, 6.46, 10.1], [6.92, 8.11, 10.23], [6.92, 9.79, 12.49], [4.62, 11.42, 12.49], [4.62, 13.05, 14.8], [6.92, 8.16, 14.8], [6.92, 9.79, 17.1], [4.62, 11.42, 17.1], [4.62, 6.53, 19.41], [6.92, 8.16, 19.41], [6.92, 9.79, 21.72], [4.62, 11.42, 21.72], [4.62, 6.53, 24.03], [6.92, 8.16, 24.03], [6.86, 9.94, 26.21], [4.43, 11.37, 26.25], [5.97, 6.13, 28.83], [6.67, 9.74, 29.15], [7.23, 4.58, 42.72], [8.54, 3.02, 39.95], [7.22, 4.59, 37.05], [8.56, 3.01, 34.16], [7.24, 4.52, 31.25], [0.51, 6.95, 42.72], [1.83, 5.39, 39.95], [0.51, 6.96, 37.05], [1.87, 5.4, 34.17], [0.54, 6.99, 31.4], [3.87, 5.76, 42.72], [5.19, 4.2, 39.95], [3.87, 5.78, 37.05], [5.16, 4.23, 33.99], [3.71, 5.87, 31.04], [8.9, 10.51, 42.72], [0.99, 8.95, 39.95], [8.9, 10.52, 37.05], [1.05, 8.99, 34.11], [8.94, 10.46, 31.22], [3.03, 9.32, 42.72], [4.35, 7.76, 39.95], [3.03, 9.34, 37.05], [4.32, 7.76, 34.07], [3.19, 9.45, 31.1], [6.39, 8.14, 42.72], [7.71, 6.58, 39.95], [6.38, 8.15, 37.05], [7.75, 6.52, 34.23], [6.41, 7.91, 31.46], [8.07, 1.02, 42.72], [0.15, 12.51, 39.95], [8.06, 1.03, 37.05], [0.16, 12.48, 34.19], [8.16, 0.99, 31.38], [2.19, 12.88, 42.72], [3.51, 11.32, 39.95], [2.19, 12.9, 37.05], [3.56, 11.31, 34.18], [2.22, 12.88, 31.38], [5.55, 11.7, 42.72], [6.87, 10.14, 39.95], [5.55, 11.71, 37.05], [6.92, 10.1, 34.18], [5.68, 11.66, 31.4], [1.35, 3.39, 42.72], [2.67, 1.83, 39.95], [1.35, 3.4, 37.05], [2.7, 1.83, 34.15], [1.36, 3.45, 31.39], [4.71, 2.2, 42.72], [6.03, 0.64, 39.95], [4.71, 2.22, 37.05], [6.03, 0.69, 34.11], [4.71, 2.13, 31.01]], "relaxed_positions_A": [[2.3, 3.73, 8.48], [9.23, 5.04, 7.68], [9.23, 12.99, 10.1], [2.3, 1.58, 10.23], [2.31, 3.26, 12.49], [0.0, 4.9, 12.49], [0.0, 6.53, 14.8], [2.31, 1.63, 14.8], [2.31, 3.26, 17.1], [0.0, 4.9, 17.1], [0.0, 0.0, 19.41], [2.31, 1.63, 19.41], [2.31, 3.26, 21.72], [0.0, 4.9, 21.72], [0.0, 0.0, 24.03], [2.31, 1.63, 24.03], [2.47, 3.26, 26.33], [0.08, 4.79, 26.22], [0.42, 12.44, 28.92], [2.46, 1.97, 28.94], [2.3, 10.26, 8.48], [9.23, 11.57, 7.68], [9.23, 6.46, 10.1], [2.3, 8.11, 10.23], [2.31, 9.79, 12.49], [0.0, 11.42, 12.49], [0.0, 13.05, 14.8], [2.31, 8.16, 14.8], [2.31, 9.79, 17.1], [0.0, 11.42, 17.1], [0.0, 6.53, 19.41], [2.31, 8.16, 19.41], [2.31, 9.79, 21.72], [0.0, 11.42, 21.72], [0.0, 6.53, 24.03], [2.31, 8.16, 24.03], [2.22, 9.57, 26.46], [0.04, 11.41, 26.29], [-0.0, 5.38, 28.96], [2.09, 7.85, 28.86], [6.92, 3.73, 8.48], [4.61, 5.04, 7.68], [4.61, 12.99, 10.1], [6.92, 1.58, 10.23], [6.92, 3.26, 12.49], [4.62, 4.9, 12.49], [4.62, 6.53, 14.8], [6.92, 1.63, 14.8], [6.92, 3.26, 17.1], [4.62, 4.9, 17.1], [4.62, 0.0, 19.41], [6.92, 1.63, 19.41], [6.92, 3.26, 21.72], [4.62, 4.9, 21.72], [4.62, 0.0, 24.03], [6.92, 1.63, 24.03], [6.9, 3.32, 26.26], [4.67, 5.04, 26.42], [3.69, 11.92, 28.95], [7.01, 2.37, 29.0], [6.92, 10.26, 8.48], [4.61, 11.57, 7.68], [4.61, 6.46, 10.1], [6.92, 8.11, 10.23], [6.92, 9.79, 12.49], [4.62, 11.42, 12.49], [4.62, 13.05, 14.8], [6.92, 8.16, 14.8], [6.92, 9.79, 17.1], [4.62, 11.42, 17.1], [4.62, 6.53, 19.41], [6.92, 8.16, 19.41], [6.92, 9.79, 21.72], [4.62, 11.42, 21.72], [4.62, 6.53, 24.03], [6.92, 8.16, 24.03], [6.85, 9.98, 26.24], [4.42, 11.39, 26.26], [6.04, 6.01, 28.84], [6.77, 9.74, 29.16], [7.2, 4.55, 42.41], [8.52, 2.99, 39.64], [7.2, 4.57, 36.74], [8.52, 3.02, 34.01], [7.26, 4.57, 31.28], [0.49, 6.93, 42.41], [1.81, 5.36, 39.64], [0.49, 6.94, 36.74], [1.84, 5.38, 34.04], [0.55, 6.97, 31.43], [3.85, 5.74, 42.41], [5.16, 4.18, 39.64], [3.84, 5.75, 36.74], [5.15, 4.22, 33.85], [3.75, 5.81, 31.08], [8.88, 10.49, 42.41], [0.97, 8.92, 39.64], [8.88, 10.5, 36.74], [1.01, 9.0, 33.97], [8.99, 10.47, 31.22], [3.01, 9.3, 42.41], [4.32, 7.74, 39.64], [3.0, 9.31, 36.74], [4.29, 7.76, 33.92], [3.1, 9.48, 31.16], [6.36, 8.11, 42.41], [7.68, 6.55, 39.64], [6.36, 8.13, 36.74], [7.7, 6.56, 34.09], [6.4, 7.9, 31.38], [8.04, 0.99, 42.41], [0.13, 12.48, 39.64], [8.04, 1.01, 36.74], [0.13, 12.49, 34.05], [8.16, 0.94, 31.36], [2.17, 12.86, 42.41], [3.49, 11.3, 39.64], [2.17, 12.87, 36.74], [3.53, 11.33, 34.05], [2.25, 12.88, 31.38], [5.52, 11.67, 42.41], [6.84, 10.11, 39.64], [5.52, 11.69, 36.74], [6.88, 10.1, 34.04], [5.68, 11.65, 31.37], [1.33, 3.37, 42.41], [2.65, 1.8, 39.64], [1.33, 3.38, 36.74], [2.65, 1.86, 34.02], [1.31, 3.47, 31.32], [4.68, 2.18, 42.41], [6.0, 0.62, 39.64], [4.68, 2.19, 36.74], [5.98, 0.69, 33.96], [4.74, 2.15, 31.01]], "largest_force_eV_per_A": 0.026}, "notes_on_the_results": {"warnings": ["The Fermi level has reached r²SCAN's own conduction band, whose carriers hold it back, so the barriers are less sure. The edges are read just behind the relaxed atoms.", "The joined cell has rearranged, moving an atom of Te in CdTe by 1.7 Å, and another search could end elsewhere.", "The crystals have begun to react or mix, and the values include that. These atoms have lost at least half of their shortest bonds to their own crystal, and are bonded to the other: 2 Te of CdTe (from Cd to Tm) and 1 Cd of CdTe (from Te to Tm)."]}, "run_times": ["structure search with the learned potential PET-MAD and D3 (135 atoms): 198 s on 16 vCPUs (AMD EPYC).", "r²SCAN+rVV10 potentials and edges of a bulk crystal in our DFT code (2 atoms): 4 s on 16 vCPUs (AMD EPYC).", "HSE06 band edges of a bulk crystal in our DFT code (2 atoms): 9 s on 16 vCPUs (AMD EPYC).", "r²SCAN+rVV10 relaxation of a slab in our DFT code, 3 runs (55 to 135 atoms): 59 to 669 s each on 16 vCPUs (AMD EPYC, Intel Xeon).", "r²SCAN+rVV10 single point of a slab in our DFT code (135 atoms): 540 s on 60 vCPUs (Intel Xeon).", "r²SCAN+rVV10 single point of a slab in our DFT code, 2 runs (55 to 80 atoms): 157 to 406 s each on 16 vCPUs (Intel Xeon)."]}